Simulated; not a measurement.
{"title": "Diffusion of F through HfC, as an interstitial", "series": ["F in conducting carbides, between the sites", "Light impurities in HfC, between the sites"], "method": "Plane-wave PAW DFT in VASP 6.6.1, in a neutral periodic cell of the ideal crystal, of fixed size, with no spin–orbit coupling. The supercells have no spin, though PBEsol tested the guest's main structures for a moment. The learned potentials PET-OMat-S 1.0 and PET-MAD-S 1.6 proposed structures and shaped the optimiser's steps, and give none of the values. r²SCAN relaxed them with quicker settings: a coarse 2×2×2 k-mesh, a smearing of 0.2 eV, a cutoff of 400 eV, and softer PAW datasets, some with fewer semicore shells. Those also gave the guest's force constants, by central differences with the host held still. Its final energies are single points at 500 eV, with the recommended or harder datasets, on a 5×5×5 mesh in the coarse mesh's density (Harris's energy), extrapolated from a smearing of 0.1 eV to none. For those each structure was given any symmetry that it had within 0.1 Å, and stretched to those datasets' lattice, which was relaxed at 800 eV. r²SCAN+rVV10, PBEsol and RPBE gave single points at those structures on the coarse mesh, stretched to each one's own lattice (for r²SCAN+rVV10 only to first order, by the pressure), and take r²SCAN's correction for the mesh and its force constants. Each relaxed its own gases and elements.", "search": "Between them the potentials found 19 forms and tried 149 paths. r²SCAN's runs on those that could matter numbered 20 for single points, 2 for relaxations and 2 for searches for saddles. Each new saddle that converged was followed down to its ends. Twenty random cases were searched again, harder and from another seed but with the same potentials. They gave no path that was over 0.02 eV (1%) lower. The guest may push out a host atom that stays near, but the crystal has no other defect. In a real film, grain boundaries are often much faster than the lattice.", "definitions": "A migration barrier is the highest saddle of the lowest path found on which the guest can travel without end in those directions, over its lowest form. Directions are on the conventional cell's three axes. The diffusivity is a lone interstitial's, from harmonic transition-state theory for each hop found, summed over the crystal's network of them. It counts only the guest's own vibrations, and leaves out the host's, tunnelling, recrossing, expansion, melting and changes of phase. The theory fails where a barrier is under a few kT, and an error of 0.1 eV is 0.75 decades at 400 °C. The activation energy and D₀ are those of the tangent to ln D against 1/kT. The permeability is the interstitials' steady flux times a film's thickness, with 1 bar of each named gas on one side and no guest on the other. It assumes a dilute solution, surfaces in equilibrium with the gases, and that no compound of the guest forms, so under a reactive gas it's only a coefficient, to be scaled down to the guest's real activity. A relaxation volume is the defect's swelling of the crystal at a fixed shape: the rise in the cell's pressure times its volume, over the bulk modulus for an even scaling of the perfect crystal. A free crystal's can differ much where the crystal is anisotropic or its atoms shift under pressure, and a small one even in sign. The strain energy is roughly what the even swelling would release, and hasn't been taken off.", "known_errors": "We found no sound measurement for this sort of guest and host, so these values are unchecked. In tests, a still finer mesh moved barriers by up to 0.04 eV (3%) in eight cases, harder datasets at 600 eV by up to 0.01 eV (1%) in six, and a self-consistent density by as much in five. The fine mesh's own correction can be 0.2 eV (about 10%), so the path that the coarse one chose may not be quite the lowest. The cell's size wasn't tested. Relaxation volumes come from the coarse mesh, and were up to 12% off for five interstitials, and probably about 20% for copper's vacancy, though one doubtful test gave 50%. A hop that seemed to lie well under the highest had only one single point, which can miss its top.", "host": {"name": "HfC", "structure": "rock salt", "space_group": "Fm-3m (225)", "r²SCAN lattice constants, Å": [4.639, 4.639, 4.639], "r²SCAN bulk modulus, under a uniform stretch with no relaxation, GPa": 252, "supercell": "128 sites, about 13 Å or more from their images", "formation energy, eV per atom": {"r²SCAN": -1.16, "r²SCAN+rVV10": -1.17, "PBEsol": -1.01, "RPBE": -0.98}, "r²SCAN mean Bader charges, e": {"Hf": 2.0, "C": -2.0}}, "traps": "In r²SCAN, the C vacancy binds this guest by 4.98 eV. In r²SCAN, the Hf vacancy binds this guest by 5.65 eV. That vacancy isn't a plain one: when alone a host atom leaves its site, and with the guest a host atom leaves its site. With vacancies in equilibrium, r²SCAN has at most about 10^-25 of the guests as interstitials at 400 °C. So a measured diffusivity would be that much lower, unless the guest moves faster with vacancies, which wasn't calculated. Such traps lower the effective diffusivity, but not the steady permeation by interstitials.", "values": {"migration barrier in all three dimensions, eV": {"static": {"r²SCAN": 2.75, "r²SCAN+rVV10": 2.73, "PBEsol": 2.91, "RPBE": 2.77}, "with zero-point energies": {"r²SCAN": 2.77, "r²SCAN+rVV10": 2.75, "PBEsol": 2.93, "RPBE": 2.79}}, "agreement": "r²SCAN, r²SCAN+rVV10, PBEsol and RPBE put the lowest static barrier from 2.73 to 2.91 eV, a spread of 7% of r²SCAN's value.", "diffusivity": {"log₁₀ D, with D in m²/s": {"100 °C": {"r²SCAN": -45.0, "r²SCAN+rVV10": -44.7, "PBEsol": -47.1, "RPBE": -45.2}, "400 °C": {"r²SCAN": -28.3, "r²SCAN+rVV10": -28.2, "PBEsol": -29.5, "RPBE": -28.5}, "800 °C": {"r²SCAN": -20.7, "r²SCAN+rVV10": -20.6, "PBEsol": -21.4, "RPBE": -20.7}}, "activation energy at 400 °C, eV": {"r²SCAN": 2.76, "r²SCAN+rVV10": 2.74, "PBEsol": 2.92, "RPBE": 2.78}, "log₁₀ D₀ at 400 °C, with D₀ in m²/s": {"r²SCAN": -7.7, "r²SCAN+rVV10": -7.7, "PBEsol": -7.7, "RPBE": -7.7}}, "log₁₀ of the permeability, in atoms m⁻¹ s⁻¹": {"under F₂": {"100 °C": {"r²SCAN": -21.4, "r²SCAN+rVV10": -20.8, "PBEsol": -25.7, "RPBE": -27.9}, "400 °C": {"r²SCAN": -3.7, "r²SCAN+rVV10": -3.4, "PBEsol": -6.1, "RPBE": -7.3}, "800 °C": {"r²SCAN": 4.5, "r²SCAN+rVV10": 4.7, "PBEsol": 3.0, "RPBE": 2.2}}, "under HF and H₂": {"100 °C": {"r²SCAN": -58.8, "r²SCAN+rVV10": -58.2, "PBEsol": -62.8, "RPBE": -63.6}, "400 °C": {"r²SCAN": -24.6, "r²SCAN+rVV10": -24.3, "PBEsol": -26.9, "RPBE": -27.3}, "800 °C": {"r²SCAN": -8.7, "r²SCAN+rVV10": -8.5, "PBEsol": -10.1, "RPBE": -10.4}}}}, "the lowest form, in r²SCAN": {"form": "The guest is on a site of C, 0.38 Å from its centre. An atom of C (2.6 Å from the guest) lies off the sites, or shares one.", "guest's nearest atoms' distances, Å": {"Hf": [2.25, 2.27, 2.27, 2.65, 2.65, 2.79], "C": [2.57]}, "guest's Bader charge, e": -0.87, "guest's Bader volume, Å³": 10.1, "quanta of the guest's vibrations, meV": [33, 33, 42], "relaxation volume, Å³": 9.9, "strain energy of the fixed cell, eV": 0.05, "atoms around the guest (x y z from it, Å)": "Hf 2.23 0.20 -0.20; Hf -0.22 -2.26 -0.18; Hf -0.22 0.18 2.26; C -1.79 1.31 -1.31; Hf -0.20 0.27 -2.63; Hf -0.20 2.63 -0.27; Hf -2.79 0.01 -0.01; C 2.09 0.20 2.11; C 2.09 -2.11 -0.20; C -0.22 -2.11 2.11; C -0.23 2.49 2.06; C -0.23 -2.06 -2.49; C 2.07 2.50 -0.22; C 2.07 0.22 -2.50; C -2.54 -2.15 -0.19; C -2.54 0.19 2.15; C -2.50 0.39 -2.34; C -2.50 2.34 -0.39"}, "the highest saddle for travel in all three dimensions, in r²SCAN": {"on a hop in which": "the guest moves 1.33 Å", "form": "The guest lies 1.09 Å from the nearest site, which is one of C.", "guest's nearest atoms' distances, Å": {"C": [1.52]}, "guest's Bader charge, e": -0.75, "guest's Bader volume, Å³": 7.5, "quanta of the guest's vibrations across the path, meV": [61, 83], "relaxation volume, Å³": 12.6, "strain energy of the fixed cell, eV": 0.08, "atoms around the guest (x y z from it, Å)": "C 1.07 0.00 1.07; Hf -1.81 0.00 0.89; Hf 0.89 0.00 -1.81; C -1.65 0.00 -1.65; Hf 0.80 -2.33 0.80; Hf 0.80 2.33 0.80; C -1.55 2.28 0.78; C 0.78 -2.28 -1.55; C 0.78 2.28 -1.55; C -1.55 -2.28 0.78; Hf -1.56 -2.29 -1.56; Hf -1.56 2.29 -1.56; Hf 0.78 0.00 3.20; Hf 3.20 0.00 0.78; C 3.11 0.00 -1.58; C -1.58 0.00 3.11"}, "path": {"about": "These hops can be repeated without end, with any steps between forms that differ by under 0.35 Å, which are taken to have no barrier and aren't listed. Energies here are r²SCAN's with the quicker settings, which can be 0.1 eV or more off, over form A, which is the lowest. A form with no energy wasn't fully relaxed in DFT, and its shape may be a learned potential's. A is in none of these hops, so the barrier includes their forms' height over it, and reaching them from A may cost more.", "forms": {"A": {"energy, eV": 0.0, "form": "The guest is on a site of C, 0.38 Å from its centre. An atom of C (2.6 Å from the guest) lies off the sites, or shares one.", "guest's nearest atoms' distances, Å": {"Hf": [2.25, 2.27, 2.27, 2.65, 2.65, 2.79], "C": [2.57]}}, "B": {"energy, eV": null, "form": "The guest lies 2.0 Å from the nearest site, which is one of C.", "guest's nearest atoms' distances, Å": {"Hf": [2.1, 2.1, 2.11, 2.11], "C": [2.23, 2.23, 2.23, 2.23]}}, "C": {"energy, eV": null, "form": "The guest lies 1.16 Å from the nearest site, which is one of C.", "guest's nearest atoms' distances, Å": {"C": [1.5]}}}, "hops": [{"from": "B", "to": "C", "top, eV": null, "note": "No saddle was shown to join these forms. The path is a learned potential's or a straight one, which DFT checked only by single points."}, {"from": "C", "to": "C", "in which": "the guest moves 1.33 Å", "top, eV": 2.86}, {"from": "C", "to": "B", "top, eV": null, "note": "No saddle was shown to join these forms. The path is a learned potential's or a straight one, which DFT checked only by single points."}]}, "run_times": ["a perfect crystal, relaxed in r²SCAN in VASP, 4 runs (2 atoms): 63 to 262 s each on 32 vCPUs (AMD EPYC).", "a perfect crystal, relaxed in PBEsol in VASP, 3 runs (2 atoms): 49 to 167 s each on 32 vCPUs (AMD EPYC).", "a perfect crystal, relaxed in RPBE in VASP, 3 runs (2 atoms): 35 to 115 s each on 32 vCPUs (AMD EPYC, Intel Xeon).", "a perfect crystal, relaxed in r²SCAN+rVV10 in VASP, 3 runs (2 atoms): 68 to 176 s each on 32 vCPUs (AMD EPYC).", "a reference gas, relaxed in r²SCAN in VASP, with its vibrations, 3 runs (2 atoms): 197 to 355 s each on 16 vCPUs (AMD EPYC, Intel Xeon).", "a reference gas, relaxed in PBEsol in VASP, with its vibrations, 3 runs (2 atoms): 142 to 195 s each on 16 vCPUs (AMD EPYC, Intel Xeon).", "a reference gas, relaxed in RPBE in VASP, with its vibrations, 3 runs (2 atoms): 90 to 153 s each on 16 vCPUs (AMD EPYC).", "a reference gas, relaxed in r²SCAN+rVV10 in VASP, with its vibrations, 3 runs (2 atoms): 550 to 829 s each on 16 vCPUs (AMD EPYC).", "single points in r²SCAN and r²SCAN+rVV10 in VASP, with Bader charges by critic2, and r²SCAN's levels on the fine mesh, 3 runs (128 to 129 atoms): 5,578 to 11,642 s each on 32 vCPUs (AMD EPYC).", "a PBEsol single point in VASP, on the coarse mesh, 3 runs (128 to 129 atoms): 1,128 to 1,295 s each on 16 vCPUs (AMD EPYC, Intel Xeon).", "a RPBE single point in VASP, on the coarse mesh, 3 runs (128 to 129 atoms): 1,534 to 1,801 s each on 16 vCPUs (AMD EPYC, Intel Xeon).", "a search for forms and paths with the learned potential PET-OMat-S 1.0, which only proposes structures (129 atoms): 1,063 s on 8 vCPUs (Intel Xeon).", "a search for forms and paths with the learned potential PET-MAD-S 1.6, which only proposes structures (129 atoms): 4,612 s on 8 vCPUs (AMD EPYC).", "the choice of the next runs, with any further paths from the learned potential PET-OMat-S 1.0, 5 runs: 3 to 4 s each on 4 vCPUs (AMD EPYC, Intel Xeon).", "a r²SCAN single point in VASP, to screen a proposed structure, 20 runs (129 atoms): 842 to 3,866 s each on 16 vCPUs (AMD EPYC, Intel Xeon).", "a r²SCAN relaxation in VASP, with the guest's force constants, 2 runs (129 atoms): 2,695 to 3,566 s each on 32 vCPUs (AMD EPYC).", "a r²SCAN search for a saddle in VASP, with the guest's force constants and a descent to its ends (129 atoms): 7,827 s on 32 vCPUs (Intel Xeon).", "a r²SCAN search for a saddle in VASP, from an elastic band, with the guest's force constants and a descent to its ends (129 atoms): 19,886 s on 32 vCPUs (AMD EPYC).", "PBEsol single points in VASP, with and without spin, 2 runs (129 atoms): 1,774 to 2,432 s each on 16 vCPUs (AMD EPYC)."]}